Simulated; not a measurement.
{"formula": "La2Rh2Cu", "space_group": "Immm", "property": "orbital make-up of the electronic states", "method": {"name": "r²SCAN, with Löwdin's projections of the states", "program": "our DFT code", "known_error": "In our tests on 61 crystals, our DFT code and VASP agreed within 0.05 eV on a centre and 1 point on a share nine times in ten, but another choice of orbitals often changes a share by 10 to 60% of itself, and typically moves a centre by 0.1 eV, or by 0.3 for an early metal's d and 0.7 for a metal's p."}, "notes": ["Our DFT code projects the states on free atoms' orbitals, made orthogonal by Löwdin's method, and our own script averages over energy, so counts and shares are approximate.", "A shell's centre is the mean energy of the middle 80% of its filled states, over all its element's atoms, and its marks are the means around their 10% and 90% points. Its count includes its share of the bonds, so a formally empty shell has one too.", "Energies are from the Fermi level, and states are counted down to −12 eV, or −17 for La 5d. A shell may have gaps between its marks, so its centre is a mean and needn't be a level. Weight in a distant band can pull a mark far out, and the centre too.", "Densities of states are of both spins, and are converged to about 5%, except beside narrow peaks and in dips. Those at the Fermi level are averaged over about 0.1 eV, so beside a steep edge they take in its tail.", "The rest of the states lies in shells that aren't named, such as most elements' outer s, or in no orbital, as between the atoms. Most metals' empty p shells aren't projected on, so their neighbours' counts and shares take in part of that weight.", "The d shell of La is wide enough to take in part of the neighbours' states, so its weight in the filled states and at the Fermi level can be too high.", "The f shell of La is empty in the free atom, so its count is mixed in from other states, and its weight in the filled states and at the Fermi level depends much on the projection."], "structure": {"cell": {"a": 4.337, "b": 5.856, "c": 8.356}, "sites": [["La", "4i", 0, 0, 0.2995], ["Rh", "4g", 0, 0.2486, 0], ["Cu", "2b", 0, 0.5, 0.5]], "relaxed_in": "r²SCAN", "starting_structure": "a guess, made by putting other elements into a known structure and scaling its cell"}, "values": {"filled_shells": {"La 5d": {"electrons_per_atom": 2.2, "centre_eV": -2.53, "lower_mark_eV": -4.3, "upper_mark_eV": -0.6}, "La 4f": {"electrons_per_atom": 0.2, "centre_eV": -2.1, "lower_mark_eV": -3.5, "upper_mark_eV": -0.6}, "Rh 4d": {"electrons_per_atom": 8.4, "centre_eV": -2.46, "lower_mark_eV": -3.8, "upper_mark_eV": -1.2}, "Cu 3d": {"electrons_per_atom": 9.7, "centre_eV": -2.92, "lower_mark_eV": -3.7, "upper_mark_eV": -1.7}}, "states_at_the_fermi_level_per_eV_per_atom": 0.6, "mean_states_per_eV_per_atom_in_ranges_from_the_fermi_level": {"−1.5 to 0 eV": 0.66, "−0.3 to 0 eV": 0.47, "0 to 0.3 eV": 0.82, "0 to 1.5 eV": 0.84}, "shares_at_the_fermi_level_percent": {"La 5d": 43, "Rh 4d": 20, "La 4f": 5, "Cu 3d": 5, "the rest": 27}, "states_at_the_fermi_level_per_eV_per_atom_of_its_element": {"La 5d": 0.64, "La 4f": 0.069, "Rh 4d": 0.3, "Cu 3d": 0.13}}, "ground_state": {"method": "r²SCAN", "program": "our DFT code", "energy_above_hull_meV_per_atom": 52, "magnetic_order": "none"}, "notes_on_the_results": {"notes": ["Within 1.5 eV of the Fermi level the density of states, per eV and atom and averaged over about 0.1 eV, is highest (1.28) at the lower end of that range. Within 1.5 eV of the Fermi level it is lowest (0.27) at −0.45 eV."]}, "run_times": {"this_property": ["Our DFT code, r²SCAN single point with density of states (5 atoms, 10×10×10 k-mesh, 19×19×19 k-mesh for the density of states): 28 s on 16 vCPUs (AMD EPYC)."]}}